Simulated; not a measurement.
{"formula": "Ti2At3Cl3", "space_group": "P-62m", "property": "Bader charges", "method": {"name": "r²SCAN+rVV10, with Bader's analysis of the density", "program": "our DFT code", "known_error": "In our tests on over 100 crystals, our DFT code's and VASP's mean charges of an element differed by 0.01 e in the median, and by about 0.3 e at most, in perchlorates, where our DFT code's match a calculation with all the electrons."}, "notes": ["A Bader charge is not an oxidation state: in a salt it's usually smaller, and in an alloy it also counts how the atoms share the space.", "Our own script averages the atoms' charges, and gives any maximum of the density on a bond between two like atoms of a non-metal or metalloid to those atoms.", "The values leave out spin–orbit coupling.", "The remaining notes are on the crystal's structure and ground state.", "Nearly all the compounds of At from which the hull is built are copies of like elements' compounds, so a missing competing phase is likelier than usual.", "Spin–orbit coupling, left out unless a result names it, is strong in At. In our r²SCAN tests it raised four astatides' formation energies by 0.2 eV per At atom, lowered KAtF₄'s by as much, and narrowed the astatides' gaps by up to 0.9 eV.", "Without a U, the gap in r²SCAN+rVV10 of a compound with moments on an open d shell can be several times too narrow.", "r²SCAN+rVV10 can choose the wrong magnetic order, or give one to a crystal that really has none."], "values": {"mean_charges_e": {"Ti": 1.64, "At": -0.43, "Cl": -0.66}, "mean_basin_volumes_Å3": {"Ti": 10.4, "At": 48.2, "Cl": 32.0}}, "structure": {"cell": {"a": 7.138, "c": 6.128}, "sites": [["Ti", "2e", 0, 0, 0.2669], ["At", "3f", 0.3326, 0, 0], ["Cl", "3g", 0.7265, 0, 0.5]], "relaxed_in": "r²SCAN+rVV10", "starting_structure": "a guess, made by putting other elements into another crystal's structure, with its cell estimated from like compounds, by learned potentials and a fit to DFT's volumes"}, "ground_state": {"method": "r²SCAN+rVV10", "program": "our DFT code", "energy_above_hull_meV_per_atom": 27, "magnetic_order": "antiferromagnetic"}, "notes_on_the_results": {"notes": ["The basins leave out 3% of the cell, where the density is under 0.001 electrons per bohr³."]}, "run_times": {"this_property": ["Our DFT code, r²SCAN+rVV10 single point with Bader charges (16 atoms, 72 k-points, spin-polarised): 1.9 min on 16 vCPUs (Intel Xeon)."]}}